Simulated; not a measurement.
{"material": "amorphous Si₈₂Y₁₈ oxynitride with 40% N", "family": "silicate, aluminate and oxynitride glasses", "design": {"Al": 0, "Mg": 0, "Sr": 0, "La": 0, "Y": 18, "Sc": 0, "Ta": 0, "Ti": 0, "nitrogen": 40}, "nominal_atomic_percent": {"Si": 31.64, "Y": 6.95, "O": 36.85, "N": 24.57}, "method": "One small cell of this glass, which a learned potential quenched from the melt. r²SCAN in the DFT code relaxed the atoms without spin, in a cell whose volume the potential had set, and HSE06 was run on the result. A gap lies between a cell's highest filled and lowest empty levels at Γ, so tail and defect states count. The formation energy is from the elements' crystals and O₂ and N₂ molecules, with no correction. The quench is many orders of magnitude faster than any real melt's, and the glass has no hydrogen or pores, so a deposited film may be denser or lighter. This composition may crystallise, unmix or lose nitrogen when it is really melted.", "check_against_measurements": "None of these values has been checked against measurements.", "atoms_in_the_cell": {"N": 19, "O": 29, "Si": 25, "Y": 5}, "shows_crystalline_order": false, "formation_energy_ev_per_atom": -2.193, "r2scan_gap_ev": 3.302, "hse06_gap_ev": 4.19, "relaxation": {"converged": true, "steps": 9, "energy_change_ev": -0.133, "largest_force_left_ev_per_angstrom": 0.036}, "structure_from_the_learned_potential": {"cubic_cell_side_angstrom": 9.993, "positions_angstrom": {"N": [[7.018, 2.504, 8.543], [7.206, 3.787, 4.642], [2.838, 9.552, 7.886], [1.3, 5.231, 8.76], [4.226, 0.143, 4.322], [5.243, 4.696, 2.413], [0.191, 9.691, 2.387], [1.936, 1.619, 3.384], [1.757, 7.451, 7.312], [2.863, 9.239, 1.887], [7.603, 0.01, 8.773], [5.398, 5.42, 5.173], [8.797, 7.068, 9.337], [9.924, 9.228, 7.841], [9.126, 8.95, 5.059], [9.394, 1.911, 4.186], [3.948, 7.765, 5.72], [5.519, 8.528, 0.777], [0.819, 5.103, 5.884]], "O": [[8.359, 7.755, 2.717], [4.51, 4.367, 0.169], [2.369, 4.213, 1.405], [6.423, 8.628, 4.894], [3.477, 6.614, 1.266], [1.635, 9.519, 5.56], [0.742, 7.171, 3.733], [2.88, 5.684, 4.322], [7.542, 8.0, 7.104], [6.909, 4.89, 0.035], [4.474, 1.35, 2.238], [1.07, 0.635, 0.03], [3.9, 1.692, 9.357], [5.23, 0.696, 7.393], [4.715, 7.7, 3.175], [4.677, 2.839, 4.359], [1.349, 8.155, 0.038], [9.895, 5.232, 1.061], [7.932, 6.413, 5.177], [6.779, 1.303, 3.684], [0.144, 2.599, 1.603], [0.762, 4.482, 3.418], [6.554, 2.542, 1.249], [7.478, 1.37, 6.124], [9.035, 4.183, 8.862], [0.159, 1.431, 6.726], [7.068, 4.991, 7.3], [2.907, 2.255, 7.071], [3.286, 5.31, 6.955]], "Si": [[1.21, 5.751, 4.379], [5.586, 4.158, 4.038], [3.899, 6.038, 5.574], [1.344, 9.428, 1.097], [9.632, 8.404, 3.452], [0.322, 1.416, 2.87], [5.946, 3.952, 0.998], [7.433, 4.1, 8.601], [8.438, 8.473, 8.373], [2.675, 8.59, 6.45], [7.037, 5.168, 5.689], [3.676, 1.032, 7.877], [0.12, 9.836, 6.194], [3.769, 5.071, 1.531], [3.135, 0.55, 2.967], [4.874, 8.573, 4.519], [0.762, 4.103, 1.844], [6.818, 1.124, 7.599], [7.758, 8.008, 5.516], [1.602, 5.792, 7.209], [9.776, 5.612, 9.436], [7.818, 2.133, 4.673], [5.193, 1.418, 3.743], [1.434, 8.666, 8.496], [4.175, 8.076, 1.663]], "Y": [[9.434, 1.499, 8.898], [7.262, 7.148, 1.066], [2.966, 3.736, 8.768], [5.713, 0.751, 0.321], [1.289, 2.74, 5.314]]}}, "structure_relaxed_by_dft": {"cubic_cell_side_angstrom": 9.993, "positions_angstrom": {"N": [[6.947, 2.501, 8.552], [7.196, 3.774, 4.695], [2.832, 9.557, 7.881], [1.304, 5.17, 8.734], [4.23, 0.142, 4.313], [5.262, 4.694, 2.441], [0.183, 9.709, 2.369], [1.931, 1.609, 3.387], [1.747, 7.446, 7.318], [2.875, 9.258, 1.864], [7.613, 0.009, 8.789], [5.392, 5.41, 5.189], [8.777, 7.046, 9.311], [9.924, 9.235, 7.842], [9.137, 8.945, 5.05], [9.395, 1.932, 4.19], [3.941, 7.758, 5.707], [5.544, 8.538, 0.785], [0.792, 5.131, 5.877]], "O": [[8.367, 7.741, 2.72], [4.501, 4.312, 0.222], [2.367, 4.23, 1.487], [6.424, 8.624, 4.862], [3.519, 6.611, 1.237], [1.641, 9.487, 5.542], [0.765, 7.203, 3.727], [2.864, 5.667, 4.301], [7.541, 8.042, 7.085], [6.887, 4.877, 0.058], [4.461, 1.382, 2.249], [1.084, 0.673, 0.034], [3.889, 1.708, 9.325], [5.236, 0.672, 7.389], [4.693, 7.699, 3.17], [4.688, 2.842, 4.383], [1.33, 8.171, 0.044], [9.893, 5.232, 1.041], [7.929, 6.411, 5.2], [6.773, 1.307, 3.725], [0.141, 2.621, 1.636], [0.699, 4.509, 3.423], [6.573, 2.528, 1.289], [7.522, 1.37, 6.163], [9.007, 4.17, 8.846], [0.214, 1.419, 6.697], [7.043, 4.996, 7.328], [2.948, 2.259, 7.028], [3.264, 5.323, 6.921]], "Si": [[1.18, 5.766, 4.37], [5.599, 4.154, 4.064], [3.891, 6.043, 5.546], [1.348, 9.453, 1.085], [9.635, 8.413, 3.437], [0.317, 1.422, 2.881], [5.942, 3.926, 1.033], [7.401, 4.082, 8.619], [8.44, 8.469, 8.356], [2.678, 8.579, 6.455], [7.03, 5.173, 5.722], [3.682, 1.029, 7.858], [0.146, 9.823, 6.185], [3.769, 5.07, 1.559], [3.135, 0.551, 2.964], [4.868, 8.572, 4.512], [0.751, 4.122, 1.858], [6.811, 1.117, 7.611], [7.765, 8.013, 5.498], [1.585, 5.792, 7.198], [9.773, 5.588, 9.418], [7.827, 2.122, 4.701], [5.19, 1.426, 3.742], [1.441, 8.663, 8.494], [4.188, 8.087, 1.651]], "Y": [[9.45, 1.485, 8.861], [7.24, 7.118, 1.076], [3.069, 3.752, 8.677], [5.715, 0.749, 0.303], [1.313, 2.756, 5.306]]}}, "run_times": ["a learned potential's quench at 7 K/ps in LAMMPS, 4 melts to a run, 4 runs (399 to 402 atoms): 3,814 to 5,726 s each on 4 vCPUs (AMD EPYC).", "a learned potential's quench of 6 small cells in LAMMPS (78 atoms): 306 s on 4 vCPUs (AMD EPYC).", "r²SCAN relaxation, 6 runs (78 to 80 atoms): 20 to 54 s each on 16 vCPUs (AMD EPYC, Intel Xeon).", "r²SCAN single point, 6 runs (78 to 80 atoms): 5 to 15 s each on 16 vCPUs (AMD EPYC, Intel Xeon).", "HSE06 single point, 6 runs (78 to 80 atoms): 11 to 40 s each on 16 vCPUs (AMD EPYC, Intel Xeon)."]}